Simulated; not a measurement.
{"material": "P-31m Ta₂N(11-2-1) on I4/mmm SrO₂(001)", "family": "metals on semiconductors and insulators", "design": {"substrate": "SrO2", "film": "Ta2N", "fit": 1}, "method": "One abrupt interface between two stoichiometric slabs in vacuum, at 0 K, with the film strained to the substrate. Indices are on the axes of each space group's standard setting. Each crystal was relaxed beforehand in r²SCAN+rVV10 in VASP. The learned potential PET-MAD ranked its faces and endings, and with D3 chose the arrangement, and but for magnetic metals and some other magnets set the film's thinning and inner displacements and each slab's far face, which DFT holds as they are. r²SCAN+rVV10 in our DFT code (PAW, 480 eV, dipole correction) relaxed up to 6 Å on each side of the interface, and the same atoms of each slab alone, for up to three pairs of endings. The values are those of the pair with the highest work of separation less the cost of its two cuts, which is the potential's less what the bare slabs gain in DFT. Band edges are those of the unstrained bulk crystals in HSE06, plus any spin–orbit shift from r²SCAN in VASP, lined up by the atoms' potentials in each slab's middle, and followed to the interface along any field there.", "check_against_measurements": {"summary": "The barriers were compared with published measurements on 249 pairs, whatever face was measured and with a pair's two barriers related by its measured gap, and were 0.45 eV off for electrons and 0.53 for holes (root mean square), with the largest misses on wide gaps. Their differences between two substrates under one metal beat predicting none, though for electrons only narrowly without the gaps of over 5 eV, but those between two metals on one substrate didn't: they were 0.44 eV off against 0.38, though 70% of those measured at 0.2 eV or more had the right sign. The works were compared with those of 62 pairs, mostly from liquid drops on ceramics or glass and then raised by 28% (the median by which the solid metals' calculated surface energies exceed their liquids' measured surface tensions), and were 0.76 J/m² too high on average, most of all on nitrides, SiC and diamond, and their differences were worse than predicting none (1.04 against 0.54 J/m²). The dipole is unchecked. Where two metals' barriers were calculated to differ by 0.65 eV or more, the measured difference was typically a third of that, so a ranking of metals is the calculation's, and may not hold in real contacts. The 25 electron barriers that were calculated at 0.6 eV or less, with 1.5 eV or more for holes, were 0.5 eV too low on average. About a fifth of the library was added after this comparison: most of its magnets, ordered alloys and semimetals, every crystal of over 24 atoms, and those with Pr, Nd or a noble gas. Eleven electron barriers with those metals, seven of them Cr's, were then 0.77 eV off, or 0.43 without Cr on BN, which was 2.2 eV too low. Three more were stopped unfinished.", "properties": {"electron barrier": {"bar": "missed, with an error in a change of substrate of 0.63 eV, against a bar of 0.40 and 1.31 for predicting no change", "least_change_taken_as_resolved": "0.65 eV"}, "hole barrier": {"bar": "missed, with an error in a change of substrate of 0.80 eV, against a bar of 0.40 and 1.71 for predicting no change", "least_change_taken_as_resolved": "0.8 eV"}}, "failed": {"a barrier's change between two metals on one substrate": "an error of 0.44 eV, against a bar of 0.40 and 0.38 for predicting no change", "work of separation": "an error in a change of 1.04 J/m², against a bar of 0.45 and 0.54 for predicting no change"}}, "warnings": ["Nothing tests whether the two crystals would react, or whether this interface could be grown. Other faces, endings or oxygen contents can give very different values."], "caution": "Some of these results are doubtful; see the notes after them.", "substrate": {"formula": "SrO2", "space_group": "I4/mmm", "lattice_lengths_A": [3.532, 3.532, 6.64], "face": "(001)", "cells_in_the_ending": 1, "outer_planes_before_relaxing": "O, Sr at 0.7 Å, O at 1.5 Å", "hse06_gap_eV": 4.7, "r2scan_rvv10_gap_without_spin_orbit_coupling_eV": 3.46, "spin_orbit_coupling_included": true, "bare_ionisation_energy_eV": 5.97, "bare_electron_affinity_eV": 1.27}, "film": {"formula": "Ta2N", "space_group": "P-31m", "lattice_lengths_A": [5.279, 5.279, 4.923], "face": "(11-2-1)", "cells_in_the_ending": 1, "outer_planes_before_relaxing": "Ta₃N₂, Ta₃ at 0.4 Å, N at 1.3 Å, Ta₃N₂ at 2.4 Å", "note": "The lattice lengths are the unstrained crystal's, and the bare levels the strained film's.", "bare_work_function_eV": 4.29}, "fit": "2 cells of Ta₂N(11-2-1) on 8 of SrO₂(001), with [2-1-13] along [100], in 99.8 Å² and 234 atoms; the film is strained by +1.7% and −3.9% in the plane and +1.0% along its normal", "values": {"electron_barrier_eV": 2.61, "hole_barrier_eV": 2.1, "work_of_separation_J_per_m2": 6.33, "shortest_distance_across_A": 1.88, "interface_dipole_eV": 0.41}, "standard_errors": {}, "definitions": {"electron_barrier_eV": "The substrate's conduction edge less the Fermi level.", "hole_barrier_eV": "The Fermi level less the substrate's valence edge.", "work_of_separation_J_per_m2": "The energy to part the interface into two relaxed slabs, with the film still strained.", "shortest_distance_across_A": "The shortest distance between an atom of the substrate and one of the film.", "interface_dipole_eV": "How far joining raises the film's levels against the substrate's, from where a common vacuum level puts them."}, "search": ["the learned potential PET-MAD, with D3's dispersion, relaxed 32 placings of 2 pairs of endings, and has a work of separation of 6.69 J/m² for this one", "SrO₂ ends, before relaxing and in one cell of its face, in O, Sr at 0.7 Å, O at 1.5 Å", "Ta₂N ends, before relaxing and in one cell of its face, in Ta₃N₂, Ta₃ at 0.4 Å, N at 1.3 Å, Ta₃N₂ at 2.4 Å"], "other_endings": [], "bonding": "shortest distance across 1.88 Å (Ta–O, the film's atom first); contacts within 1.17 times their covalent radii and 0.7 Å of both atoms' shortest: Ta–O 23.1 per nm² at 1.88–2.32 Å", "structure": {"cell_A": [[-7.063, 0.0, 0.0], [-3.532, -14.127, 0.0], [0.0, 0.0, 44.8]], "symbols": "O Sr O O Sr O O Sr O O Sr O O Sr O O Sr O O Sr O O Sr O O Sr O O Sr O O Sr O O Sr O O Sr O O Sr O O Sr O O Sr O O Sr O O Sr O O Sr O O Sr O O Sr O O Sr O O Sr O O Sr O O Sr O O Sr O O Sr O O Sr O O Sr O O Sr O O Sr O O Sr O O Sr O O Sr O O Sr O O Sr O O Sr O O Sr O O Sr O O Sr O O Sr O O Sr O O Sr O O Sr O O Sr O O Sr O O Sr O O Sr O N Ta Ta Ta N N Ta Ta Ta N Ta Ta Ta N N Ta Ta Ta N Ta Ta Ta N N Ta Ta Ta N Ta Ta Ta N N Ta Ta Ta N Ta Ta Ta N N Ta Ta Ta N Ta Ta Ta N N Ta Ta Ta N Ta Ta Ta N N Ta Ta Ta N Ta Ta Ta N N Ta Ta Ta N Ta Ta Ta N N Ta Ta Ta N Ta Ta Ta N N Ta Ta Ta", "substrate_atoms": 144, "positions_from_the_learned_potential_A": [[-3.54, -7.07, 6.84], [-5.3, -8.84, 7.64], [-3.53, -7.07, 8.35], [-5.31, -8.82, 10.19], [-7.07, -10.59, 10.94], [-5.3, -8.83, 11.68], [-7.06, -10.6, 13.51], [-5.3, -8.83, 14.26], [-7.06, -10.6, 15.0], [-5.3, -8.83, 16.83], [-7.06, -10.6, 17.58], [-5.3, -8.83, 18.33], [-7.06, -10.6, 20.15], [-5.26, -8.82, 21.03], [-7.1, -10.53, 21.62], [-5.19, -8.83, 23.56], [-6.92, -10.64, 23.96], [-5.86, -9.32, 26.41], [-3.54, -3.54, 6.84], [-5.3, -5.3, 7.64], [-3.53, -3.54, 8.35], [-5.31, -5.29, 10.19], [-7.07, -7.06, 10.94], [-5.3, -5.3, 11.68], [-7.06, -7.06, 13.51], [-5.3, -5.3, 14.26], [-7.06, -7.06, 15.0], [-5.3, -5.3, 16.83], [-7.06, -7.06, 17.58], [-5.3, -5.3, 18.33], [-7.06, -7.06, 20.15], [-5.3, -5.3, 21.0], [-7.12, -7.15, 21.63], [-5.31, -5.21, 23.64], [-6.91, -6.99, 24.04], [-5.25, -6.9, 26.42], [-3.54, -0.01, 6.84], [-5.3, -1.77, 7.64], [-3.53, -0.01, 8.35], [-5.31, -1.76, 10.19], [-7.07, -3.53, 10.94], [-5.3, -1.77, 11.68], [-7.06, -3.53, 13.51], [-5.3, -1.77, 14.26], [-7.06, -3.53, 15.0], [-5.3, -1.77, 16.83], [-7.06, -3.53, 17.58], [-5.3, -1.77, 18.33], [-7.06, -3.53, 20.15], [-5.3, -1.77, 20.66], [-7.0, -3.45, 21.63], [-5.9, -1.84, 25.09], [-7.24, -3.62, 24.05], [-3.75, -1.97, 26.46], [-7.07, -7.07, 6.84], [-8.83, -8.84, 7.64], [-7.07, -7.07, 8.35], [-8.84, -8.82, 10.19], [-3.54, -10.59, 10.94], [-8.83, -8.83, 11.68], [-3.53, -10.6, 13.51], [-8.83, -8.83, 14.26], [-3.53, -10.6, 15.0], [-8.83, -8.83, 16.83], [-3.53, -10.6, 17.58], [-8.83, -8.83, 18.33], [-3.53, -10.6, 20.15], [-8.82, -8.82, 20.67], [-3.44, -10.56, 21.63], [-8.44, -9.02, 25.1], [-3.54, -10.66, 24.07], [-7.64, -6.83, 26.49], [-7.07, -3.54, 6.84], [-1.77, -5.3, 7.64], [-7.07, -3.54, 8.35], [-1.78, -5.29, 10.19], [-3.54, -7.06, 10.94], [-1.77, -5.3, 11.68], [-3.53, -7.06, 13.51], [-1.77, -5.3, 14.26], [-3.53, -7.06, 15.0], [-1.77, -5.3, 16.83], [-3.53, -7.06, 17.58], [-1.77, -5.3, 18.33], [-3.53, -7.06, 20.15], [-1.76, -5.31, 21.0], [-3.44, -7.13, 21.64], [-1.78, -5.39, 23.56], [-3.65, -6.93, 24.12], [-3.3, -5.45, 26.25], [-0.0, -0.01, 6.84], [-1.77, -1.77, 7.64], [-0.0, -0.01, 8.35], [-1.78, -1.76, 10.19], [-3.54, -3.53, 10.94], [-1.77, -1.77, 11.68], [-3.53, -3.53, 13.51], [-1.77, -1.77, 14.26], [-3.53, -3.53, 15.0], [-1.77, -1.77, 16.83], [-3.53, -3.53, 17.58], [-1.77, -1.77, 18.33], [-3.53, -3.53, 20.15], [-1.78, -1.77, 21.04], [-3.62, -3.46, 21.63], [-1.85, -1.7, 23.6], [-3.41, -3.62, 24.03], [-1.8, -3.56, 26.19], [-3.54, -10.6, 6.84], [-5.3, -12.37, 7.64], [-3.53, -10.6, 8.35], [-5.31, -12.36, 10.19], [-7.07, -14.13, 10.94], [-5.3, -12.36, 11.68], [-3.53, 0.0, 13.51], [-5.3, -12.36, 14.26], [-3.53, 0.0, 15.0], [-5.3, -12.36, 16.83], [-3.53, 0.0, 17.58], [-5.3, -12.36, 18.33], [-3.53, 0.0, 20.15], [-5.29, -12.37, 20.91], [-3.61, -0.06, 21.64], [-5.32, -12.4, 23.76], [-7.05, -14.07, 24.11], [-3.99, -11.51, 26.43], [-7.07, -10.6, 6.84], [-8.83, -12.37, 7.64], [-7.07, -10.6, 8.35], [-8.84, -12.36, 10.19], [-3.54, -14.13, 10.94], [-8.83, -12.36, 11.68], [0.0, 0.0, 13.51], [-8.83, -12.36, 14.26], [0.0, 0.0, 15.0], [-8.83, -12.36, 16.83], [0.0, 0.0, 17.58], [-8.83, -12.36, 18.33], [0.0, 0.0, 20.15], [-8.82, -12.36, 21.03], [-6.99, -0.06, 21.62], [-8.79, -12.34, 23.63], [-3.6, -14.07, 23.99], [-9.22, -13.7, 26.42], [-4.62, -0.72, 37.96], [-4.99, -6.64, 37.11], [-1.4, -1.9, 37.02], [-6.71, -4.27, 37.05], [-2.88, -6.85, 37.14], [-4.65, -4.49, 37.18], [-2.59, -4.73, 36.72], [-4.35, -2.36, 36.84], [-7.86, -7.04, 36.82], [-1.07, -3.52, 35.75], [-6.6, -2.27, 34.86], [-4.8, -4.61, 34.82], [-3.05, -6.96, 34.82], [-4.52, -2.46, 34.66], [-8.02, -7.21, 34.65], [-4.16, -0.34, 34.48], [-7.75, -5.09, 34.44], [-2.45, -2.72, 34.44], [-4.46, -6.21, 33.46], [-2.98, -5.02, 32.47], [-8.26, -7.36, 32.48], [-4.73, -2.65, 32.48], [-7.95, -5.22, 32.28], [-2.64, -2.9, 32.27], [-7.61, -3.1, 32.08], [-2.33, -0.76, 32.13], [-5.86, -5.46, 32.08], [-6.12, -1.92, 31.11], [-4.63, -0.71, 30.16], [-2.86, -3.06, 30.09], [-8.13, -5.4, 30.11], [-2.53, -0.92, 29.99], [-6.05, -5.6, 29.9], [-3.97, -5.86, 29.77], [-5.69, -3.49, 29.7], [-0.45, -1.15, 29.76], [-2.45, -4.63, 28.73], [-0.87, -3.35, 27.81], [-6.24, -5.8, 27.74], [-2.72, -1.03, 27.89], [-5.86, -3.73, 27.4], [-0.67, -1.23, 27.48], [-5.74, -1.61, 26.97], [-2.16, -6.32, 27.54], [-3.75, -3.84, 27.35], [-6.39, -7.79, 37.96], [-6.76, -13.7, 37.11], [-3.17, -8.96, 37.02], [-8.47, -11.33, 37.05], [-4.65, -13.91, 37.14], [-6.42, -11.56, 37.18], [-4.35, -11.79, 36.72], [-6.12, -9.42, 36.84], [-9.63, -14.11, 36.82], [-2.83, -10.58, 35.75], [-8.37, -9.33, 34.86], [-6.56, -11.67, 34.82], [-4.81, -14.03, 34.82], [-6.28, -9.53, 34.66], [-6.26, -0.15, 34.65], [-5.92, -7.4, 34.48], [-9.51, -12.16, 34.44], [-4.22, -9.78, 34.44], [-6.23, -13.27, 33.46], [-4.75, -12.08, 32.47], [-6.49, -0.3, 32.48], [-6.5, -9.72, 32.48], [-9.72, -12.28, 32.3], [-4.41, -9.96, 32.3], [-9.38, -10.15, 32.09], [-4.12, -7.81, 32.1], [-7.64, -12.51, 32.12], [-7.91, -8.95, 31.1], [-6.45, -7.73, 30.1], [-4.7, -10.1, 30.15], [-9.94, -12.51, 30.17], [-4.36, -7.98, 29.93], [-7.86, -12.7, 29.99], [-5.78, -12.92, 29.84], [-7.59, -10.56, 29.72], [-2.3, -8.24, 29.72], [-4.34, -11.75, 28.88], [-2.83, -10.54, 27.97], [-8.07, -12.89, 27.88], [-4.7, -8.2, 27.77], [-7.85, -10.89, 27.39], [-2.68, -8.4, 27.51], [-7.81, -8.87, 26.89], [-3.87, -13.28, 27.53], [-5.72, -11.01, 27.5]], "relaxed_positions_A": [[-3.54, -7.07, 6.84], [-5.3, -8.84, 7.64], [-3.53, -7.07, 8.35], [-5.31, -8.82, 10.19], [-7.07, -10.59, 10.94], [-5.3, -8.83, 11.68], [-7.06, -10.6, 13.51], [-5.3, -8.83, 14.26], [-7.06, -10.6, 15.0], [-5.3, -8.83, 16.83], [-7.06, -10.6, 17.58], [-5.3, -8.83, 18.33], [-7.06, -10.6, 20.15], [-5.25, -8.82, 21.03], [-7.11, -10.51, 21.61], [-5.18, -8.83, 23.55], [-6.89, -10.63, 23.94], [-5.87, -9.38, 26.38], [-3.54, -3.54, 6.84], [-5.3, -5.3, 7.64], [-3.53, -3.54, 8.35], [-5.31, -5.29, 10.19], [-7.07, -7.06, 10.94], [-5.3, -5.3, 11.68], [-7.06, -7.06, 13.51], [-5.3, -5.3, 14.26], [-7.06, -7.06, 15.0], [-5.3, -5.3, 16.83], [-7.06, -7.06, 17.58], [-5.3, -5.3, 18.33], [-7.06, -7.06, 20.15], [-5.3, -5.3, 21.02], [-7.12, -7.15, 21.62], [-5.32, -5.22, 23.63], [-6.92, -7.02, 24.02], [-5.27, -6.94, 26.39], [-3.54, -0.01, 6.84], [-5.3, -1.77, 7.64], [-3.53, -0.01, 8.35], [-5.31, -1.76, 10.19], [-7.07, -3.53, 10.94], [-5.3, -1.77, 11.68], [-7.06, -3.53, 13.51], [-5.3, -1.77, 14.26], [-7.06, -3.53, 15.0], [-5.3, -1.77, 16.83], [-7.06, -3.53, 17.58], [-5.3, -1.77, 18.33], [-7.06, -3.53, 20.15], [-5.3, -1.77, 20.65], [-7.0, -3.45, 21.63], [-5.91, -1.87, 25.08], [-7.25, -3.63, 24.06], [-3.77, -2.05, 26.44], [-7.07, -7.07, 6.84], [-8.83, -8.84, 7.64], [-7.07, -7.07, 8.35], [-8.84, -8.82, 10.19], [-3.54, -10.59, 10.94], [-8.83, -8.83, 11.68], [-3.53, -10.6, 13.51], [-8.83, -8.83, 14.26], [-3.53, -10.6, 15.0], [-8.83, -8.83, 16.83], [-3.53, -10.6, 17.58], [-8.83, -8.83, 18.33], [-3.53, -10.6, 20.15], [-8.82, -8.82, 20.65], [-3.44, -10.55, 21.62], [-8.41, -9.01, 25.09], [-3.5, -10.66, 24.05], [-7.64, -6.8, 26.45], [-7.07, -3.54, 6.84], [-1.77, -5.3, 7.64], [-7.07, -3.54, 8.35], [-1.78, -5.29, 10.19], [-3.54, -7.06, 10.94], [-1.77, -5.3, 11.68], [-3.53, -7.06, 13.51], [-1.77, -5.3, 14.26], [-3.53, -7.06, 15.0], [-1.77, -5.3, 16.83], [-3.53, -7.06, 17.58], [-1.77, -5.3, 18.33], [-3.53, -7.06, 20.15], [-1.77, -5.31, 21.0], [-3.45, -7.13, 21.63], [-1.79, -5.39, 23.52], [-3.66, -6.93, 24.14], [-3.33, -5.45, 26.25], [-0.0, -0.01, 6.84], [-1.77, -1.77, 7.64], [-0.0, -0.01, 8.35], [-1.78, -1.76, 10.19], [-3.54, -3.53, 10.94], [-1.77, -1.77, 11.68], [-3.53, -3.53, 13.51], [-1.77, -1.77, 14.26], [-3.53, -3.53, 15.0], [-1.77, -1.77, 16.83], [-3.53, -3.53, 17.58], [-1.77, -1.77, 18.33], [-3.53, -3.53, 20.15], [-1.79, -1.77, 21.04], [-3.63, -3.46, 21.62], [-1.85, -1.71, 23.58], [-3.4, -3.62, 24.02], [-1.76, -3.61, 26.2], [-3.54, -10.6, 6.84], [-5.3, -12.37, 7.64], [-3.53, -10.6, 8.35], [-5.31, -12.36, 10.19], [-7.07, -14.13, 10.94], [-5.3, -12.36, 11.68], [-3.53, 0.0, 13.51], [-5.3, -12.36, 14.26], [-3.53, 0.0, 15.0], [-5.3, -12.36, 16.83], [-3.53, 0.0, 17.58], [-5.3, -12.36, 18.33], [-3.53, 0.0, 20.15], [-5.29, -12.37, 20.94], [-3.62, -0.07, 21.63], [-5.28, -12.39, 23.64], [-7.03, -14.05, 24.09], [-4.02, -11.53, 26.41], [-7.07, -10.6, 6.84], [-8.83, -12.37, 7.64], [-7.07, -10.6, 8.35], [-8.84, -12.36, 10.19], [-3.54, -14.13, 10.94], [-8.83, -12.36, 11.68], [0.0, 0.0, 13.51], [-8.83, -12.36, 14.26], [0.0, 0.0, 15.0], [-8.83, -12.36, 16.83], [0.0, 0.0, 17.58], [-8.83, -12.36, 18.33], [0.0, 0.0, 20.15], [-8.81, -12.36, 21.03], [-6.98, -0.07, 21.62], [-8.78, -12.34, 23.6], [-3.58, -14.08, 23.96], [-9.27, -13.7, 26.36], [-4.67, -0.7, 37.92], [-5.04, -6.61, 37.08], [-1.45, -1.88, 36.98], [-6.76, -4.25, 37.02], [-2.93, -6.83, 37.1], [-4.7, -4.47, 37.14], [-2.64, -4.71, 36.68], [-4.4, -2.34, 36.81], [-7.91, -7.02, 36.78], [-1.11, -3.5, 35.72], [-6.65, -2.25, 34.82], [-4.85, -4.59, 34.79], [-3.09, -6.94, 34.78], [-4.57, -2.44, 34.62], [-8.07, -7.19, 34.62], [-4.21, -0.31, 34.44], [-7.8, -5.07, 34.4], [-2.5, -2.7, 34.4], [-4.51, -6.19, 33.42], [-3.03, -5.0, 32.44], [-8.31, -7.34, 32.44], [-4.78, -2.63, 32.45], [-7.99, -5.21, 32.25], [-2.67, -2.88, 32.23], [-7.64, -3.1, 32.08], [-2.37, -0.75, 32.1], [-5.89, -5.44, 32.04], [-6.16, -1.9, 31.07], [-4.66, -0.7, 30.1], [-2.88, -3.04, 30.08], [-8.14, -5.35, 30.11], [-2.57, -0.9, 29.95], [-6.04, -5.61, 29.87], [-3.98, -5.87, 29.79], [-5.72, -3.47, 29.69], [-0.47, -1.16, 29.72], [-2.47, -4.64, 28.72], [-0.87, -3.34, 27.83], [-6.23, -5.77, 27.72], [-2.72, -1.02, 27.85], [-5.89, -3.74, 27.4], [-0.69, -1.23, 27.46], [-5.73, -1.61, 26.95], [-2.12, -6.3, 27.54], [-3.76, -3.85, 27.34], [-6.43, -7.76, 37.92], [-6.8, -13.68, 37.08], [-3.21, -8.94, 36.98], [-8.52, -11.31, 37.02], [-4.7, -13.89, 37.1], [-6.46, -11.53, 37.14], [-4.4, -11.77, 36.68], [-6.17, -9.4, 36.81], [-9.68, -14.08, 36.78], [-2.88, -10.56, 35.72], [-8.42, -9.31, 34.82], [-6.61, -11.65, 34.79], [-4.86, -14.0, 34.78], [-6.33, -9.51, 34.62], [-6.31, -0.13, 34.62], [-5.97, -7.38, 34.44], [-9.56, -12.13, 34.4], [-4.27, -9.76, 34.4], [-6.28, -13.25, 33.42], [-4.8, -12.06, 32.44], [-6.54, -0.28, 32.44], [-6.54, -9.69, 32.45], [-9.76, -12.27, 32.27], [-4.45, -9.93, 32.26], [-9.42, -10.14, 32.09], [-4.16, -7.8, 32.08], [-7.67, -12.5, 32.07], [-7.96, -8.94, 31.06], [-6.5, -7.73, 30.03], [-4.71, -10.12, 30.13], [-9.95, -12.47, 30.16], [-4.42, -7.97, 29.9], [-7.85, -12.7, 29.94], [-5.78, -12.93, 29.83], [-7.6, -10.54, 29.7], [-2.36, -8.27, 29.69], [-4.33, -11.74, 28.84], [-2.83, -10.52, 27.95], [-8.07, -12.89, 27.84], [-4.73, -8.23, 27.74], [-7.85, -10.88, 27.43], [-2.72, -8.39, 27.46], [-7.83, -8.84, 26.9], [-3.84, -13.28, 27.5], [-5.74, -11.04, 27.47]], "largest_force_eV_per_A": 0.041}, "notes_on_the_results": {"known_limit": "The crystals have begun to react or mix, which the values include, where atoms have lost at least half of their shortest bonds to their own crystal and are bonded to the other: 10 O of SrO₂ (from O to Ta). Against measurements of liquid metals on crystals with a gap, this method's works of separation did worse than predicting no change. They are those of ideal, clean faces, and can be many times the measured ones, above all on diamond, SiC and nitrides. Our DFT code often warns that a k-mesh, which is shifted off Γ, lacks the crystal's symmetry. For 107 bulk crystals with that warning, the HSE06 gaps were within 0.1 eV of VASP's. Its effect on the slabs is untested.", "warnings": ["The joined cell has rearranged, moving an atom of O in SrO₂ by 2.8 Å, and another search could end elsewhere."]}, "run_times": ["structure search with the learned potential PET-MAD and D3 (234 atoms): 596 s on 16 vCPUs (AMD EPYC).", "r²SCAN+rVV10 potentials and edges of a bulk crystal in our DFT code (3 atoms): 7 s on 16 vCPUs (Intel Xeon).", "HSE06 band edges of a bulk crystal in our DFT code (3 atoms): 8 s on 16 vCPUs (Intel Xeon).", "r²SCAN+rVV10 relaxation of a slab in our DFT code, 3 runs (90 to 234 atoms): 168 to 1,327 s each on 16 vCPUs (Intel Xeon).", "r²SCAN+rVV10 single point of a slab in our DFT code (234 atoms): 285 s on 60 vCPUs (AMD EPYC).", "r²SCAN+rVV10 single point of a slab in our DFT code, 2 runs (90 to 144 atoms): 49 to 142 s each on 16 vCPUs (AMD EPYC)."]}